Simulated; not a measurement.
{"material": "amorphous Si₆₅Ta₃₅ oxide", "family": "silicate, aluminate and oxynitride glasses", "design": {"Al": 0, "Mg": 0, "Sr": 0, "La": 0, "Y": 0, "Sc": 0, "Ta": 35, "Ti": 0, "nitrogen": 0}, "nominal_atomic_percent": {"Si": 20.47, "Ta": 11.02, "O": 68.5}, "method": "One small cell of this glass, which a learned potential quenched from the melt. r²SCAN in the DFT code relaxed the atoms without spin, in a cell whose volume the potential had set, and HSE06 was run on the result. A gap lies between a cell's highest filled and lowest empty levels at Γ, so tail and defect states count. The formation energy is from the elements' crystals and O₂ and N₂ molecules, with no correction. The quench is many orders of magnitude faster than any real melt's, and the glass has no hydrogen or pores, so a deposited film may be denser or lighter. This composition may crystallise or unmix when it is really melted.", "check_against_measurements": "None of these values has been checked against measurements.", "atoms_in_the_cell": {"O": 54, "Si": 17, "Ta": 8}, "shows_crystalline_order": false, "formation_energy_ev_per_atom": -2.92, "r2scan_gap_ev": 4.274, "hse06_gap_ev": 5.412, "relaxation": {"converged": true, "steps": 8, "energy_change_ev": -0.166, "largest_force_left_ev_per_angstrom": 0.023}, "structure_from_the_learned_potential": {"cubic_cell_side_angstrom": 10.777, "positions_angstrom": {"O": [[3.61, 8.629, 2.745], [5.57, 1.531, 10.648], [5.608, 6.495, 9.376], [4.064, 10.467, 9.51], [4.561, 0.098, 1.799], [9.088, 4.935, 3.226], [10.775, 4.504, 9.764], [0.743, 7.93, 2.988], [6.372, 4.564, 3.722], [6.829, 6.059, 1.171], [4.905, 8.527, 0.505], [2.103, 4.87, 0.303], [3.443, 0.176, 4.137], [6.477, 2.743, 1.944], [2.147, 6.193, 7.322], [0.46, 5.892, 4.534], [8.231, 0.954, 8.562], [6.191, 4.101, 10.397], [4.672, 1.513, 6.046], [6.708, 8.282, 7.635], [6.718, 0.001, 6.435], [0.738, 6.983, 9.332], [4.619, 6.875, 6.86], [0.126, 0.255, 5.562], [0.076, 3.561, 1.552], [7.013, 5.699, 7.307], [2.366, 7.953, 0.434], [8.872, 7.632, 2.43], [9.666, 5.79, 7.475], [0.947, 3.707, 7.296], [2.183, 4.57, 2.863], [5.769, 9.742, 3.9], [10.723, 6.008, 1.372], [10.592, 8.483, 0.568], [6.881, 9.882, 9.687], [2.527, 7.453, 5.087], [9.219, 9.544, 7.057], [6.791, 1.917, 4.442], [1.262, 9.59, 9.494], [0.079, 8.376, 5.458], [4.435, 2.695, 3.745], [0.068, 3.021, 4.559], [7.096, 9.84, 1.591], [8.807, 9.764, 4.416], [6.885, 7.352, 3.868], [2.301, 2.25, 5.262], [9.586, 2.204, 6.74], [3.934, 6.229, 1.639], [8.45, 3.706, 8.538], [8.086, 5.92, 9.692], [1.786, 0.975, 7.617], [2.913, 8.811, 7.283], [6.932, 2.545, 6.934], [4.16, 3.598, 1.155]], "Si": [[9.975, 9.727, 5.606], [4.335, 10.025, 3.152], [8.302, 5.266, 8.206], [3.682, 1.661, 4.761], [0.498, 4.709, 0.487], [3.706, 7.821, 1.328], [10.4, 7.54, 1.867], [5.565, 2.962, 0.599], [3.136, 4.799, 1.559], [6.015, 2.983, 3.472], [3.077, 7.311, 6.616], [8.34, 2.332, 7.733], [6.276, 1.482, 5.941], [6.62, 5.664, 10.371], [1.053, 8.195, 10.318], [5.949, 6.856, 7.788], [0.995, 7.421, 4.525]], "Ta": [[7.452, 9.106, 3.252], [2.6, 10.28, 8.4], [5.548, 10.352, 0.192], [0.605, 5.389, 8.144], [0.66, 2.044, 6.242], [7.583, 9.983, 7.906], [0.253, 4.364, 3.364], [7.509, 5.86, 2.916]]}}, "structure_relaxed_by_dft": {"cubic_cell_side_angstrom": 10.777, "positions_angstrom": {"O": [[3.619, 8.623, 2.738], [5.574, 1.515, 10.631], [5.595, 6.477, 9.374], [4.058, 10.468, 9.526], [4.668, 0.072, 1.825], [9.114, 4.988, 3.249], [10.751, 4.53, 9.784], [0.712, 7.981, 3.008], [6.402, 4.499, 3.725], [6.823, 6.018, 1.167], [4.897, 8.529, 0.497], [2.076, 4.856, 0.311], [3.481, 0.145, 4.14], [6.482, 2.741, 1.903], [2.065, 6.25, 7.289], [0.508, 5.911, 4.544], [8.094, 0.965, 8.553], [6.177, 4.086, 10.362], [4.687, 1.518, 6.026], [6.669, 8.28, 7.629], [6.707, 10.769, 6.441], [0.72, 7.003, 9.357], [4.585, 6.848, 6.871], [0.16, 0.264, 5.559], [0.037, 3.616, 1.599], [7.005, 5.71, 7.304], [2.355, 7.972, 0.439], [8.859, 7.646, 2.42], [9.672, 5.798, 7.491], [0.937, 3.718, 7.319], [2.18, 4.531, 2.87], [5.808, 9.677, 3.899], [10.753, 6.068, 1.377], [10.584, 8.54, 0.583], [6.908, 9.831, 9.709], [2.527, 7.52, 5.09], [9.223, 9.598, 7.063], [6.769, 1.827, 4.38], [1.248, 9.609, 9.483], [0.069, 8.383, 5.489], [4.444, 2.658, 3.705], [0.052, 3.05, 4.607], [7.133, 9.852, 1.606], [8.83, 9.791, 4.402], [6.885, 7.319, 3.841], [2.313, 2.219, 5.231], [9.658, 2.106, 6.87], [3.901, 6.223, 1.632], [8.436, 3.707, 8.516], [8.072, 5.911, 9.683], [1.82, 1.002, 7.627], [2.939, 8.838, 7.298], [6.994, 2.565, 6.824], [4.159, 3.601, 1.144]], "Si": [[9.979, 9.749, 5.605], [4.375, 9.998, 3.161], [8.293, 5.272, 8.2], [3.696, 1.642, 4.737], [0.472, 4.739, 0.517], [3.697, 7.815, 1.32], [10.391, 7.586, 1.869], [5.553, 2.954, 0.576], [3.121, 4.781, 1.556], [6.021, 2.925, 3.433], [3.054, 7.331, 6.622], [8.323, 2.324, 7.723], [6.291, 1.469, 5.9], [6.611, 5.646, 10.362], [1.03, 8.219, 10.335], [5.927, 6.854, 7.792], [0.989, 7.457, 4.53]], "Ta": [[7.496, 9.088, 3.229], [2.598, 10.29, 8.421], [5.565, 10.342, 0.172], [0.595, 5.38, 8.174], [0.696, 2.042, 6.259], [7.571, 9.98, 7.906], [0.264, 4.382, 3.395], [7.497, 5.82, 2.921]]}}, "run_times": ["a learned potential's quench at 7 K/ps in LAMMPS, 4 melts to a run, 4 runs (400 atoms): 2,882 to 3,928 s each on 4 vCPUs (AMD EPYC, Intel Xeon).", "a learned potential's quench of 6 small cells in LAMMPS (76 atoms): 165 s on 4 vCPUs (Intel Xeon).", "r²SCAN relaxation, 6 runs (76 to 83 atoms): 30 to 50 s each on 16 vCPUs (AMD EPYC, Intel Xeon).", "r²SCAN single point, 6 runs (76 to 83 atoms): 4 to 9 s each on 16 vCPUs (AMD EPYC, Intel Xeon).", "HSE06 single point, 6 runs (76 to 83 atoms): 11 to 28 s each on 16 vCPUs (AMD EPYC, Intel Xeon)."]}